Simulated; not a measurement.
{"property": "nucleation of a metal on a surface: a small cluster, flat against heaped", "metal": "Zn", "atoms": 4, "substrate": "bare GaAs(110)", "series": ["Zn clusters on bare GaAs(110), by the number of atoms", "Clusters of 4 atoms on bare GaAs(110), by the metal", "Clusters of 4 Zn atoms, by the substrate"], "slab": "The slab was cut from the bulk crystal, with 5 atomic layers and a bare, relaxed back. The lowest 2 are held. Its cell has 60 atoms.", "method": "Plane-wave PAW DFT, with a dipole correction, a 2×2 k-mesh shifted off Γ and 0.03 eV of Gaussian smearing, from which the energies are extrapolated to none. r²SCAN+rVV10 (cutoff 450 eV) chose the structures. PBEsol (420 eV) and rev-vdW-DF2 (420 eV) relaxed those again wherever they give a value, with no wider search. All are on r²SCAN+rVV10's lattice. HSE06+D3(BJ) (420 eV) gives single points on r²SCAN+rVV10's structures. In the DFT code each final energy had a search for lower electronic states with collinear spins, which doesn't try every magnetic order. There is no spin–orbit, zero-point or thermal term, and no vibrations were calculated. The free atom is in each method's lowest state, which needn't be the real atom's.", "search": "The learned potentials PET-MAD-S v1.6.0 and PET-OMat-S v1.0.0 (with D3) and a third one relaxed 450 random, grown and altered starts, and any that split or came within 4.3 Å of its periodic image was dropped. r²SCAN+rVV10 at 450 eV on a 1×1 k-mesh shifted off Γ began to relax 22 of their low structures, and went on with 8, of which 3 had the full settings. A potential also chose some of the relaxations' steps, but every structure here ends on DFT's own forces (at most 0.06 eV/Å, or 0.08 in the other relaxed methods).", "definitions": "A cluster is heaped if an atom sits on top of others, or stands over 1.2 Å above one and clearly further from the slab, so an upright one counts. Any other is called flat, and can be tilted, puckered or even three-dimensional. Either may be a saddle. One under which a bond of the slab has parted counts apart, as reacted. Reactions, alloying and defects weren't searched for. But for their difference, the energies are of the lower of flat and heaped, and a positive binding is a gain.", "known_errors": "This method missed our own marks against measurements. In r²SCAN+rVV10, dimers' binding on metals had a median error of 47% (0.09 eV; always guessing the measured median gives 34%), too strong in 6 of 14, with the right sign in 10 of 11 changes over 0.1 eV. Lone atoms' binding, nearly all on metals, had a median error of 26% (0.53 eV; always guessing the measured median gives 15%), too strong in 21 of 26, with the right sign in 48 of 62 changes over 0.1 eV. Whether the flat cluster of six is the lower gave the observed wetting in 50 of 59 pairs, and wrongly said 'wets' in 9 and 'does not wet' in 0, while guessing that metals alone are wetted gets 50. No nitride, silica or passivated face was among these. A search of twice the effort from another seed, on 25 random pairs of this sort, ended over 0.1 eV lower for 8 of 129 structures and as much higher for 1 (by at most 1.2 eV, or 11% of that one's binding against free atoms). It found 6 forms that the first hadn't, and missed 3. With a denser mesh (and a metal one layer thicker) or a wider sheet, the binding per atom of 12 clusters of four against free atoms moved by at most 0.09 eV (2%). Heaped less flat moved by at most 0.11 eV (10% of its mean size), but for one case whose new search missed the lowest heap, by 2.0 eV.", "doubts": ["Some of these results are doubtful; see the notes after them."], "note": "Its flat form's atoms differ in height by 1.4 Å, so that form isn't a level layer.", "energies_eV": {"heaped less flat, for the whole cluster (positive if flat is lower)": {"r²SCAN+rVV10": 0.37, "PBEsol": 0.24, "HSE06+D3(BJ)": 0.15}, "binding per atom, against lone adatoms": {"r²SCAN+rVV10": 0.02, "PBEsol": 0.01, "rev-vdW-DF2": 0.0, "HSE06+D3(BJ)": -0.01}, "binding of the last atom, against a lone adatom": {"r²SCAN+rVV10": -0.06, "PBEsol": -0.15, "rev-vdW-DF2": -0.03}, "energy per atom over the bulk metal": {"r²SCAN+rVV10": 0.64, "PBEsol": 0.6, "rev-vdW-DF2": 0.43}, "binding per atom, against free atoms": {"r²SCAN+rVV10": 1.04, "PBEsol": 0.98, "rev-vdW-DF2": 0.68, "HSE06+D3(BJ)": 0.97}, "binding against two clusters, of 2 and 2 atoms": {"r²SCAN+rVV10": 0.32, "PBEsol": 0.22, "rev-vdW-DF2": 0.2, "HSE06+D3(BJ)": 0.18}}, "agreement_on_the_sign": {"heaped less flat, for the whole cluster (positive if flat is lower)": "all 3 methods agree", "binding per atom, against lone adatoms": "too close to tell, as a value is within 0.04 eV of zero"}, "changes_of_form": ["In rev-vdW-DF2 the flat cluster became heaped."], "structures_in_r²SCAN+rVV10": {"surface_cell_ang": [[11.98, 0.0], [0.0, 11.3]], "flat": {"shape": "planar", "raised_atoms": 0, "distances_between_neighbours_ang": [2.5, 2.52, 2.56], "each_atom's_nearest_in_the_slab_ang": ["As 2.47, Ga 2.54", "As 2.75", "Ga 2.58, As 2.95", "Ga 2.46, As 2.55"], "heights_over_the_clean_slab's_highest_atom_but_H_ang": [0.81, 2.19, 1.7, 0.96], "largest_move_of_a_slab_atom_but_H_ang": 0.69, "bader_charge_e": 0.68, "atoms'_Hirshfeld_moments_muB": [0.0, 0.0, 0.0, 0.0], "moment_of_the_cell_muB": 0.0, "highest_filled_and_lowest_empty_level_on_the_mesh_from_the_vacuum_eV": [-4.87, -3.64], "binding_within_the_cluster_lifted_off_and_frozen_eV": 0.27, "binding_of_that_frozen_cluster_to_the_slab_eV": 3.91, "distance_to_its_periodic_image_ang": 6.2, "atoms_from_its_middle_ang": ["Zn -1.74 -2.68 -0.60", "Zn 1.45 0.97 0.77", "Zn 0.01 -1.09 0.29", "Zn 0.27 2.80 -0.46"], "nearest_slab_atoms_ang": ["Ga 0.95 4.90 -1.53", "As -1.11 -4.87 -1.55", "Ga -2.96 -0.67 -1.57", "As -0.98 0.91 -1.63", "Ga 1.01 -0.49 -2.01", "As 3.00 0.80 -1.49", "Ga -1.09 -3.60 -3.68", "As -3.03 -2.10 -3.64", "As 0.97 3.60 -3.67"]}, "heaped": {"shape": "planar", "raised_atoms": 1, "distances_between_neighbours_ang": [2.49, 2.52, 2.52], "each_atom's_nearest_in_the_slab_ang": ["Ga 2.77, Ga 2.77, As 2.90", "As 2.45, Ga 2.64", "As 3.00", "As 2.45, Ga 2.64"], "heights_over_the_clean_slab's_highest_atom_but_H_ang": [1.02, 0.55, 2.8, 0.55], "largest_move_of_a_slab_atom_but_H_ang": 1.34, "bader_charge_e": 0.89, "atoms'_Hirshfeld_moments_muB": [0.0, 0.0, 0.0, 0.0], "moment_of_the_cell_muB": 0.0, "highest_filled_and_lowest_empty_level_on_the_mesh_from_the_vacuum_eV": [-4.87, -3.4], "binding_within_the_cluster_lifted_off_and_frozen_eV": 0.36, "binding_of_that_frozen_cluster_to_the_slab_eV": 3.44, "distance_to_its_periodic_image_ang": 7.6, "atoms_from_its_middle_ang": ["Zn 0.00 0.14 -0.21", "Zn 2.20 -1.01 -0.68", "Zn -0.02 1.88 1.57", "Zn -2.19 -1.01 -0.68"], "nearest_slab_atoms_ang": ["As -3.88 -2.69 -1.23", "As 3.89 -2.69 -1.22", "Ga 1.98 1.43 -1.67", "Ga -1.97 1.43 -1.67", "As 0.00 2.84 -1.27", "As 0.00 -2.88 -1.35", "As -1.99 -0.14 -3.57", "As 1.99 -0.14 -3.57", "Ga -2.04 -4.02 -1.94", "Ga 2.04 -4.02 -1.94", "Ga -3.97 -1.60 -3.45", "Ga 3.98 -1.60 -3.45"]}}, "states_in_HSE06+D3(BJ)": {"flat": {"moment_of_the_cell_muB": 0.0, "highest_filled_and_lowest_empty_level_on_the_mesh_from_the_vacuum_eV": [-4.85, -3.37]}, "heaped": {"moment_of_the_cell_muB": 0.0, "highest_filled_and_lowest_empty_level_on_the_mesh_from_the_vacuum_eV": [-4.91, -3.09]}, "clean slab": {"band_edges_from_the_vacuum_on_a_2x2_mesh_through_Gamma_eV": [-5.33, -4.0]}, "D3's_part_of_heaped_less_flat_which_can_jump_with_coordination_eV": -0.09}, "lone_adatom": {"binding_against_the_free_atom_eV": {"r²SCAN+rVV10": 1.02, "PBEsol": 0.97, "rev-vdW-DF2": 0.67, "HSE06+D3(BJ)": 0.98}, "in_r²SCAN+rVV10": {"each_atom's_nearest_in_the_slab_ang": ["Ga 2.45, As 2.58"], "heights_over_the_clean_slab's_highest_atom_but_H_ang": [0.76], "largest_move_of_a_slab_atom_but_H_ang": 0.52, "bader_charge_e": 0.26, "atoms'_Hirshfeld_moments_muB": [0.0], "moment_of_the_cell_muB": 0.0, "highest_filled_and_lowest_empty_level_on_the_mesh_from_the_vacuum_eV": [-5.26, -3.7]}}, "free_atom's_unpaired_electrons": {"r²SCAN+rVV10": 0.0, "PBEsol": 0.0, "rev-vdW-DF2": 0.0, "HSE06+D3(BJ)": 0.0}, "bulk_metal_cohesive_energy_eV": {"r²SCAN+rVV10": 1.69, "PBEsol": 1.58, "rev-vdW-DF2": 1.1}, "clean_slab_in_r²SCAN+rVV10": {"band_edges_from_the_vacuum_on_a_2x2_mesh_through_Gamma_eV": [-5.17, -4.16]}, "other_runs": "Those of the lone adatom, the clean slab and the other references are in this pair's record of two atoms, and each smaller cluster's in its own.", "notes_on_the_results": {"doubts": ["Under the flat cluster of 3, a slab atom over 4.5 Å away moved by 1.3 Å, so its energy may include a change of the surface itself.", "Under the heaped cluster, a slab atom over 4.5 Å away moved by 1.3 Å, so its energy may include a change of the surface itself.", "The program questioned the state or energy of the heaped cluster in HSE06+D3(BJ) (dispersion_reference_change)."]}, "run_times": ["relaxations with a learned potential, and not DFT, 5 runs (64 atoms): 1 to 14 s each on one shared H100.", "search for a cluster's structures on the learned potential PET-MAD-S v1.6.0 (64 atoms): 261 s on 8 vCPUs (Intel Xeon).", "search for a cluster's structures on the learned potential PET-OMat-S v1.0.0 (64 atoms): 317 s on 8 vCPUs (AMD EPYC).", "r²SCAN+rVV10 points of a first look at a cluster, in the DFT code, 11 runs (64 atoms): 11 to 22 s each on one H100.", "r²SCAN+rVV10 points of a first look at a cluster (first steps chosen on PET-MAD-S v1.6.0, corrected to them), in the DFT code, 5 runs (64 atoms): 19 to 27 s each on one H100.", "r²SCAN+rVV10 points of a first look at a cluster (first steps chosen on PET-OMat-S v1.0.0, corrected to them), in the DFT code, 6 runs (64 atoms): 16 to 21 s each on one H100.", "r²SCAN+rVV10 points that relax a cluster (first steps chosen on PET-OMat-S v1.0.0, corrected to them), in the DFT code, 4 runs (64 atoms): 15 to 37 s each on one H100.", "r²SCAN+rVV10 points that relax a cluster, in the DFT code, 3 runs (64 atoms): 8 to 11 s each on one H100.", "r²SCAN+rVV10 points that relax a cluster (first steps chosen on PET-MAD-S v1.6.0, corrected to them), in the DFT code (64 atoms): 20 s on one H100.", "r²SCAN+rVV10 points that relax a cluster, with the search for lower states (first steps chosen on PET-OMat-S v1.0.0, corrected to them), in the DFT code, 2 runs (64 atoms): 26 to 37 s each on one H100.", "r²SCAN+rVV10 points that relax a cluster, with the search for lower states (first steps chosen on PET-MAD-S v1.6.0, corrected to them), in the DFT code (64 atoms): 33 s on one H100.", "PBEsol points that relax a cluster, with the search for lower states (first steps chosen on PET-OMat-S v1.0.0, corrected to them), in the DFT code (64 atoms): 20 s on one H100.", "rev-vdW-DF2 points that relax a cluster, with the search for lower states (first steps chosen on PET-OMat-S v1.0.0, corrected to them), in the DFT code (64 atoms): 21 s on one H100.", "HSE06+D3(BJ) single point of a cluster on its slab, with the search for lower states, in the DFT code, 2 runs (64 atoms): 41 to 42 s each on one H100.", "r²SCAN+rVV10 single points of a cluster lifted off its slab, with the search for lower states, in the DFT code, 2 runs (4 atoms): 13 to 15 s each on one H100.", "PBEsol points that relax a cluster, with the search for lower states (first steps chosen on PET-MAD-S v1.6.0, corrected to them), in the DFT code (64 atoms): 25 s on one H100.", "rev-vdW-DF2 points that relax a cluster, with the search for lower states (first steps chosen on PET-MAD-S v1.6.0, corrected to them), in the DFT code (64 atoms): 31 s on one H100."]}